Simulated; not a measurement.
{"series": "Reactions of TiI4 in the gas: insertion at Ti–I", "what_changes": "the other molecule", "about": "These values are gathered from the members' own records, and the series may have further members that aren't given here. A pair of members is compared in the methods that have both. The methods disagree on it if two put it in opposite orders, each by more than any stated margin, and it's otherwise too close to tell if one is within that margin. Signs are counted likewise. A percentage is null where the mean size is within the margin. Agreement between methods doesn't show that they're right.", "quantities": [{"quantity": "the reaction's enthalpy at 298 K, in kJ/mol", "methods_and_checks": ["Single points in def2-TZVPD in PySCF, on ωB97X-D3(BJ) structures (or in a few cases ωB97X-V's) that the learned potential OrbMol-v2 proposed, with harmonic thermal terms. Each is one reaction of free molecules in the gas, which was listed by rule, and the pair may react faster in another way. Against measurements on small molecules, ωB97M-V missed three of our five marks. Its reaction enthalpies are off by 7 kJ/mol on average (8%) in 27 cases with no transition metal, which passed, and by 20 (24%) in 14 with one, which missed. Its 16 rates of abstraction are off threefold on average, which passed. Its 12 other rates are off twentyfold, and their changes between like cases by 106%, which missed. The worst are its only two of transition metals: Ti(NMe2)4 with NH3 is ten million times too slow, for no known reason, and Fe(CO)4 with H2, which changes spin, 20,000 times too fast. Its 20 activation energies are off by 7 kJ/mol (42%), which missed. In that order CCSD(T), which lacks that Ti case, is off by 6%, 16%, elevenfold, eightfold and 21%. Four more cases have no calculated rate. Nearly all the rates are of silanes and germanes, and none is of Mo, W, Ru, Rh or Ir, nor of an exchange between centres, a silylation, an addition to an oxo or a transfer of O."], "members": [{"member": "TiI4 + GeH2 → Ti(GeH2I)I3", "note": "Its own record has doubts.", "ωB97M-V": -119.7, "PBE0-D3(BJ)": -127.5, "r²SCAN-D4": -117.9}, {"member": "TiI4 + SiCl2 → Ti(SiCl2I)I3", "note": "Its own record has doubts.", "ωB97M-V": -76.7, "PBE0-D3(BJ)": -89.7, "r²SCAN-D4": -72.6}, {"member": "TiI4 + SiF2 → Ti(SiF2I)I3", "note": "Its own record has doubts.", "ωB97M-V": -60.2, "PBE0-D3(BJ)": -71.8, "r²SCAN-D4": -63.7}, {"member": "TiI4 + SiH2 → Ti(SiH2I)I3", "note": "Its own record has doubts.", "ωB97M-V": -168.0, "PBE0-D3(BJ)": -178.4, "r²SCAN-D4": -165.6}, {"member": "TiI4 + SiHCl → Ti(SiHClI)I3", "note": "Its own record has doubts.", "ωB97M-V": -127.8, "PBE0-D3(BJ)": -139.0, "r²SCAN-D4": -124.1}], "agreement": {"margin": 4.0, "all methods": {"on_each_member's_sign": {"agree": 5, "disagree": 0}, "on_each_pair's_order": {"agree": 10, "disagree": 0}}, "PBE0-D3(BJ) against ωB97M-V": {"on_each_member's_sign": {"agree": 5, "disagree": 0}, "on_each_pair's_order": {"agree": 10, "disagree": 0}, "mean_difference": -10.8, "mean_absolute_difference_as_percent_of_the_mean_size": 9.8, "mean_absolute_difference_in_changes_between_members_as_percent_of_their_mean_size": 4.3}, "r²SCAN-D4 against ωB97M-V": {"on_each_member's_sign": {"agree": 5, "disagree": 0}, "on_each_pair's_order": {"agree": 10, "disagree": 0}, "mean_difference": 1.7, "mean_absolute_difference_as_percent_of_the_mean_size": 2.8, "mean_absolute_difference_in_changes_between_members_as_percent_of_their_mean_size": 6.4}}}, {"quantity": "the enthalpy of the fastest path's highest saddle over the free reactants at 298 K, in kJ/mol", "methods_and_checks": ["Single points in def2-TZVPD in PySCF, on ωB97X-D3(BJ) structures (or in a few cases ωB97X-V's) that the learned potential OrbMol-v2 proposed, with harmonic thermal terms. Each is one reaction of free molecules in the gas, which was listed by rule, and the pair may react faster in another way. Against measurements on small molecules, ωB97M-V missed three of our five marks. Its reaction enthalpies are off by 7 kJ/mol on average (8%) in 27 cases with no transition metal, which passed, and by 20 (24%) in 14 with one, which missed. Its 16 rates of abstraction are off threefold on average, which passed. Its 12 other rates are off twentyfold, and their changes between like cases by 106%, which missed. The worst are its only two of transition metals: Ti(NMe2)4 with NH3 is ten million times too slow, for no known reason, and Fe(CO)4 with H2, which changes spin, 20,000 times too fast. Its 20 activation energies are off by 7 kJ/mol (42%), which missed. In that order CCSD(T), which lacks that Ti case, is off by 6%, 16%, elevenfold, eightfold and 21%. Four more cases have no calculated rate. Nearly all the rates are of silanes and germanes, and none is of Mo, W, Ru, Rh or Ir, nor of an exchange between centres, a silylation, an addition to an oxo or a transfer of O."], "members": [{"member": "TiI4 + GeH2 → Ti(GeH2I)I3", "note": "Its own record has doubts.", "ωB97M-V": -120.5, "PBE0-D3(BJ)": -129.4, "r²SCAN-D4": -120.2}, {"member": "TiI4 + SiF2 → Ti(SiF2I)I3", "note": "Its own record has doubts.", "ωB97M-V": -5.0, "PBE0-D3(BJ)": -14.5, "r²SCAN-D4": -8.8}], "agreement": {"margin": 4.0, "all methods": {"on_each_member's_sign": {"agree": 2, "disagree": 0}, "on_each_pair's_order": {"agree": 1, "disagree": 0}}, "PBE0-D3(BJ) against ωB97M-V": {"on_each_member's_sign": {"agree": 2, "disagree": 0}, "on_each_pair's_order": {"agree": 1, "disagree": 0}, "mean_difference": -9.2, "mean_absolute_difference_as_percent_of_the_mean_size": 14.7, "mean_absolute_difference_in_changes_between_members_as_percent_of_their_mean_size": 0.5}, "r²SCAN-D4 against ωB97M-V": {"on_each_member's_sign": {"agree": 2, "disagree": 0}, "on_each_pair's_order": {"agree": 1, "disagree": 0}, "mean_difference": -1.75, "mean_absolute_difference_as_percent_of_the_mean_size": 3.3, "mean_absolute_difference_in_changes_between_members_as_percent_of_their_mean_size": 3.5}}}]}